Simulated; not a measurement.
{"formula": "FrNH2", "space_group": "P2_1/m", "property": "effective masses", "method": {"name": "r²SCAN without spin–orbit coupling or phonons, as the bare bands' conductivity masses, averaged over each edge's carriers at 300 K", "program": "The DFT code and BoltzTraP2 26.3.1", "known_error": "In our tests against HSE06 with spin–orbit coupling, r²SCAN's mean masses were 8% off for the electrons of 12 semiconductors and 13% off for the holes of nine, which were mostly too light."}, "notes": ["A carrier's mass is the harmonic mean over directions.", "The distance to the next band is the least at one k-point, among the states within 0.1 eV of the edge.", "Spin–orbit coupling on its heavy atoms can change the masses markedly.", "The remaining notes are on the crystal's structure and ground state.", "Nearly all the compounds of Fr from which the hull is built are copies of like elements' compounds, so a missing competing phase is likelier than usual.", "The gap in r²SCAN is typically 20 to 30% too narrow, by our tests."], "structure": {"cell": {"a": 5.276, "b": 4.35, "c": 6.84, "beta": 101.99}, "sites": [["Fr", "2e", 0.1828, 0.25, 0.2924], ["N", "2e", 0.2721, 0.25, 0.7785], ["H", "4f", 0.358, 0.0682, 0.8621]], "relaxed_in": "r²SCAN", "starting_structure": "a guess, made by putting other elements into another crystal's structure, with its cell estimated from like compounds, by learned potentials and a fit to DFT's volumes"}, "values": {"electron_mass_mₑ": 0.33, "electron_masses_by_direction_mₑ": {"at 15° from [10−1]": 0.29, "along [101]": 0.35, "along b": 0.38}, "electron_density_of_states_mass_mₑ": 0.33, "effective_density_of_conduction_states_at_300_K_per_cm3": 4.8e+18, "conduction_bottom_at": "Γ", "distance_to_the_next_conduction_band_eV": 1.28, "hole_mass_mₑ": 1.8, "hole_masses_by_direction_mₑ": {"at 18° from c": 1.4, "at 18° from the normal to the bc plane": 1.7, "along b": 2.8}, "hole_density_of_states_mass_mₑ": 1.9, "effective_density_of_valence_states_at_300_K_per_cm3": 6.8e+19, "valence_top_at": "Γ", "distance_to_the_next_valence_band_eV": 0.0}, "ground_state": {"method": "r²SCAN", "program": "dft", "energy_above_hull_meV_per_atom": 0, "magnetic_order": "none"}, "run_times": {"this_property": ["r²SCAN single point with band energies, 2 runs (8 atoms, 60 k-points): 15 s (bands at 102 k-points) and 20 s (bands at 155 k-points) on 4 vCPUs (Intel Xeon).", "r²SCAN single point with band energies, 3 runs (8 atoms, 60 k-points): from 8 s to 10 s (both of those: bands at 320 k-points) on 16 vCPUs (Intel Xeon), summing to 27 s.", "BoltzTraP2, band interpolation and Boltzmann transport (8 atoms, 3 bands, 506 irreducible k-points): 6 s on 4 vCPUs (Intel Xeon).", "Together these used 9.9 vCPU-minutes."]}}